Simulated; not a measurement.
{"series": "Local modes of an atom on a site of Hf in monoclinic HfO₂", "what_changes": "the atom, with its charge", "about": "These values are gathered from the members' own records, and the series may have further members that aren't given here. A pair of members is compared in the methods that have both. The methods disagree on it if two put it in opposite orders, each by more than any stated margin, and it's otherwise too close to tell if one is within that margin. Signs are counted likewise. A percentage is null where the mean size is within the margin. Agreement between methods doesn't show that they're right.", "quantities": [{"quantity": "the harmonic wavenumber of the highest local vibrational mode of the defect's light atoms and their neighbours, in cm⁻¹", "methods_and_checks": ["Plane-wave PAW DFT in VASP, by finite displacements, in cells of 64 to 224 sites. Each method relaxes the defect itself, on one fixed lattice. A mode counts as local only outside the host's phonon bands, so a defect with none may still vibrate faster than one whose mode lies in a gap between them. Another method's value is for the mode that is highest in r²SCAN, though it may not be that method's own highest. It's r²SCAN's value times their ratio, which may be from a smaller cell or fewer k-points. A small v is a vacancy. For modes of heavier atoms, r²SCAN passed a check against 45 measured lines in semiconductors, with none in an oxide. It found no mode for one. Its harmonic values of the rest were 2.0% off on average and 9% at worst, and its changes between defects in one host were 8% off, with the right sign in 269 of the 270 that were over 3%. HSE06 was about 2% off, and PBEsol and RPBE 3 to 4% too low."], "members": [{"member": "Li_Hf(-1)", "note": "In r²SCAN it lies 5% above the host's phonon bands, but so near them that the longest longitudinal optical waves, which the cell lacks, may reach it. The light atom with the largest share is O (49%), which is nearest to O at 1.49 Å and Li at 2.10 Å.", "r²SCAN": 863.0, "HSE06": 952.0, "PBEsol": 867.0, "RPBE": 837.0}, {"member": "Li_Hf(-3)", "note": "In r²SCAN no such mode was found."}, {"member": "Be_Hf(-2)", "note": "In r²SCAN it lies 22% above the host's phonon bands. The light atom with the largest share is Be (69%), which is nearest to O at 1.53 Å and O at 1.55 Å.", "r²SCAN": 999.0, "HSE06": 1015.0, "PBEsol": 988.0, "RPBE": 989.0}, {"member": "B_Hf(-1)", "note": "In r²SCAN it lies 57% above the host's phonon bands. The light atom with the largest share is B (74%), which is nearest to O at 1.36 Å and O at 1.38 Å.", "r²SCAN": 1289.0, "HSE06": 1312.0, "PBEsol": 1274.0, "RPBE": 1278.0}, {"member": "B_Hf(0)", "note": "In r²SCAN it lies 57% above the host's phonon bands. The light atom with the largest share is B (74%), which is nearest to O at 1.36 Å and O at 1.38 Å.", "r²SCAN": 1288.0, "HSE06": 1311.0}, {"member": "Na_Hf(-3)", "note": "In r²SCAN no such mode was found."}, {"member": "Mg_Hf(-2)", "note": "In r²SCAN no such mode was found."}, {"member": "Mg_Hf(0)", "note": "In r²SCAN it lies 4% above the host's phonon bands, but so near them that the longest longitudinal optical waves, which the cell lacks, may reach it. The light atom with the largest share is O (51%), which is nearest to O at 1.49 Å and Hf at 2.18 Å.", "r²SCAN": 854.0, "HSE06": 944.0, "PBEsol": 854.0, "RPBE": 826.0}, {"member": "Al_Hf(-1)", "note": "In r²SCAN no such mode was found."}, {"member": "Si_Hf(+1)", "note": "In r²SCAN no such mode was found."}, {"member": "Si_Hf(-1)", "note": "In r²SCAN it lies 6% above the host's phonon bands. The light atom with the largest share is Si (15%), which is nearest to O at 1.67 Å and O at 1.67 Å.", "r²SCAN": 872.0, "HSE06": 876.0, "PBEsol": 824.0, "RPBE": 836.0}, {"member": "Si_Hf(0)", "note": "In r²SCAN it lies 15% above the host's phonon bands. The light atom with the largest share is Si (17%), which is nearest to O at 1.64 Å and O at 1.66 Å.", "r²SCAN": 941.0, "HSE06": 942.0, "PBEsol": 903.0, "RPBE": 913.0}, {"member": "P_Hf(+1)", "note": "In r²SCAN it lies 25% above the host's phonon bands. The light atom with the largest share is P (38%), which is nearest to O at 1.53 Å and O at 1.56 Å.", "r²SCAN": 1028.0, "HSE06": 1055.0, "PBEsol": 997.0, "RPBE": 1000.0}, {"member": "P_Hf(-1)", "note": "In r²SCAN it lies 3% above the host's phonon bands, but so near them that the longest longitudinal optical waves, which the cell lacks, may reach it. The light atom with the largest share is P (14%), which is nearest to O at 1.65 Å and O at 1.66 Å.", "r²SCAN": 843.0, "HSE06": 863.0, "PBEsol": 807.0, "RPBE": 815.0}], "agreement": {"margin": 10.0, "all methods": {"on_each_member's_sign": {"agree": 9, "disagree": 0}, "on_each_pair's_order": {"agree": 29, "disagree": 1, "too_close_to_tell": 6}}, "HSE06 against r²SCAN": {"on_each_member's_sign": {"agree": 9, "disagree": 0}, "on_each_pair's_order": {"agree": 30, "disagree": 1, "too_close_to_tell": 5}, "mean_difference": 32.6, "mean_absolute_difference_as_percent_of_the_mean_size": 3.3, "mean_absolute_difference_in_changes_between_members_as_percent_of_their_mean_size": 18.0}, "PBEsol against r²SCAN": {"on_each_member's_sign": {"agree": 8, "disagree": 0}, "on_each_pair's_order": {"agree": 24, "disagree": 1, "too_close_to_tell": 3}, "mean_difference": -21.9, "mean_absolute_difference_as_percent_of_the_mean_size": 2.4, "mean_absolute_difference_in_changes_between_members_as_percent_of_their_mean_size": 14.4}, "RPBE against r²SCAN": {"on_each_member's_sign": {"agree": 8, "disagree": 0}, "on_each_pair's_order": {"agree": 25, "disagree": 0, "too_close_to_tell": 3}, "mean_difference": -24.4, "mean_absolute_difference_as_percent_of_the_mean_size": 2.5, "mean_absolute_difference_in_changes_between_members_as_percent_of_their_mean_size": 6.1}}}]}